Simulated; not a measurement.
{"subject": "a clean grain boundary", "material": "WC (WC type)", "boundary": "(42-61) twin boundary", "method": "Plane-wave PAW DFT in our DFT code, at 0 K, without vibrations or spin–orbit coupling. The cell is a periodic bicrystal of 104 atoms, with two equivalent boundaries about 13 Å apart. r²SCAN relaxed its atoms (to 0.01 eV/Å, from a shaken start in place of the program's test for saddles) and its third vector, with the other two held at r²SCAN's bulk lattice. The boundary's energy is the bicrystal's excess over the perfect crystal, on the same k-points in the plane. The work of separation is the energy to part one boundary into two faces in the same repeat, so it has no plastic work and no larger reconstruction. The faces are as the cut leaves them, and may keep part of the boundary. r²SCAN relaxed the faces on a coarser mesh, and their energy is on the bicrystal's. The values in PBEsol and RPBE are single points on r²SCAN's structures, scaled evenly to each method's own bulk volume. The bicrystal's mesh has 74 k-points, a Gaussian smearing of 0.15 eV is extrapolated to none, and the smooth cutoff's middle is 450 eV in r²SCAN, 450 eV in PBEsol and 450 eV in RPBE. The search for lower electronic states was on for these energies.", "search": "Potentials only proposed the structures. 2,660 trials, many with annealing, varied the grains' slide and the boundary's number of atoms, in repeats of up to 2 coincidence cells, at the crystal's own composition. Most ran on the learned potential NEP89, and the learned potential PET-MAD ranked the best. The first two searches, which were independent, ended on the same energy. r²SCAN relaxed 4 candidates, and this is the lowest that ended soundly, or the simplest within 0.003 J/m² plus 0.7% of it. The cut is the weakest that the potential found among 102 flat and wavy ones, with the two weakest compared in r²SCAN.", "lab_check": "Our energies of conducting compounds' boundaries have no lab check, as we found no usable measurement.", "our_tests": "These are of samples from all our crystals. Of 62 boundaries searched again, about three times as long and from other seeds, 4 fell by 3 to 5% in energy and no other by over 1%. In 30, grains 1.7 times as thick changed the energy by 1.3% on average (at most 6.5%), and the excess volume by 0.03 Å (10% of its mean). Relaxing 13 again, with no symmetry and the program's own tolerances and test for saddles, left 12 within 0.5%, while one grain of the other transformed. On six, VASP's r²SCAN was within 3% of our DFT code's in the work of separation, and in the energy within 4%, or 0.003 J/m² for a twin of 0.02.", "doubts": ["Its work of separation is an upper bound, as a larger repeat or a further search may find a weaker cut.", "Some of these results are doubtful; see the notes after them."], "geometry": {"relation": "The upper grain is the lower one turned by 180° about the boundary's normal.", "disorientation_deg": 43, "lower_grain's_directions": {"x": "[-12-1-6]"}, "r²SCAN_lattice_constants_A": [2.913, 2.913, 2.836], "in_series": ["twins by 180° about the boundary's normal"]}, "boundary_energy_J_m2": {"r²SCAN": 4.102, "PBEsol": 4.175, "RPBE": 3.764}, "work_of_separation_J_m2": {"r²SCAN": 4.19, "PBEsol": 4.4, "RPBE": 3.47}, "agreement": "The methods agree on the sign of the boundary's energy, and span 10% of r²SCAN's value. The methods agree on the sign of the work of separation, and span 22% of r²SCAN's value.", "r²SCAN_plain_faces": {"about": "r²SCAN relaxed the perfect crystal's slab, 14 Å thick or more and in its smallest repeat, at the flat cut on this plane that the potential found weakest. Where the grains' planes differ, it's the mean of their two slabs. The work to those faces is the work of that cleaving less the boundary's energy.", "work_of_cleaving_the_perfect_crystal_J_m2": 8.46, "work_of_separation_to_those_faces_J_m2": 4.35}, "r²SCAN_form": {"about": "A bond joins unlike atoms within 2.75 Å, so any between like atoms go uncounted. An atom is disturbed if its nearest shells, of twelve or more atoms, lie, as a root mean square, over a tenth of the shortest bond from their places in either grain. A hole's radius is the distance from its middle to the nearest nucleus. Counts are for one boundary.", "excess_volume_A3_per_A2": 0.36, "repeat_in_coincidence_cells": 1, "repeat's_area_A2": 44.3, "the_boundary's_plane_is": "no mirror or glide plane", "disturbed_atoms_per_nm2": 54.2, "net_bonds_missing_per_nm2": 15.8, "bonds_cut_in_separation_per_nm2": 15.8, "shortest_distances_A": {"bicrystal": {"C–C": 2.63, "C–W": 1.99, "W–W": 2.62}, "bulk": {"C–C": 2.84, "C–W": 2.2, "W–W": 2.84}}, "roomiest_hole's_radius_A": {"bicrystal": 2.05, "bulk": 1.82}}, "r²SCAN_sites": {"about": "The 12 most disturbed of the boundary's unlike sites, and then the bulk's.", "columns": ["element", "height_over_the_boundary_A", "in_each_repeat", "bonds", "shortest_bond_A", "mean_bond_A", "voronoi_volume_A3", "bader_charge_e"], "rows": [["W", 0.22, 1, 4, 1.99, 2.12, 12.3, 1.2], ["C", 0.7, 1, 5, 2.04, 2.21, 11.1, -1.28], ["C", -0.25, 1, 5, 2.01, 2.22, 12.0, -1.33], ["W", -0.89, 1, 4, 2.11, 2.17, 11.9, 1.03], ["W", 0.42, 1, 5, 2.04, 2.21, 12.7, 1.46], ["C", 1.18, 1, 5, 2.08, 2.15, 11.7, -1.45], ["W", 1.21, 1, 5, 2.01, 2.11, 10.3, 1.42], ["C", -0.68, 1, 5, 2.1, 2.23, 12.5, -1.37], ["C", -1.45, 1, 5, 1.99, 2.07, 9.6, -1.46], ["W", 1.47, 1, 5, 2.12, 2.23, 12.1, 1.2], ["W", -1.22, 1, 5, 2.07, 2.14, 11.7, 1.43], ["C", -1.63, 1, 5, 2.15, 2.18, 11.8, -1.45], ["W", "bulk", null, 6, 2.2, 2.2, 10.4, 1.49], ["C", "bulk", null, 6, 2.2, 2.2, 10.4, -1.49]]}, "r²SCAN_other_forms": [{"repeat_in_coincidence_cells": 1, "boundary_energy_J_m2": 4.199, "excess_volume_A3_per_A2": 0.32}, {"repeat_in_coincidence_cells": 1, "boundary_energy_J_m2": 4.206, "excess_volume_A3_per_A2": 0.42}], "r²SCAN_structure": {"about": "The relaxed bicrystal, in Cartesian Å. One boundary lies at z = 12.59, and the other at about 0.", "cell": [[6.376, 0.0, 0.0], [-3.049, 6.951, 0.0], [0.0, 0.0, 25.173]], "atoms": ["W 3.53 4.40 0.22", "W 0.92 5.48 0.42", "C 1.55 3.56 0.70", "C -1.03 4.78 1.18", "W -1.63 6.77 1.21", "W 5.20 1.05 1.47", "C 2.78 5.94 1.60", "W 2.69 2.24 1.91", "C 3.38 0.14 2.04", "W 0.19 3.47 2.40", "C 0.75 1.36 2.52", "C 4.63 2.55 2.94", "W 4.05 4.66 2.96", "W 1.53 5.87 3.38", "C 2.10 3.74 3.44", "W 2.05 0.12 3.88", "C -0.39 4.96 3.93", "W -0.48 1.33 4.32", "C 3.44 6.17 4.41", "W 3.37 2.53 4.78", "C 3.97 0.42 4.87", "W 0.85 3.74 5.25", "C 1.45 1.63 5.34", "W -1.67 4.95 5.73", "C -1.08 2.83 5.80", "W 2.18 6.16 6.20", "C 2.78 4.04 6.27", "W 2.71 0.41 6.67", "C 0.26 5.25 6.74", "W 0.19 1.62 7.13", "C -2.27 6.45 7.22", "W 4.04 2.83 7.60", "C 4.63 0.71 7.68", "W 1.52 4.04 8.08", "C 2.12 1.91 8.16", "W -1.00 5.24 8.54", "C -0.41 3.13 8.60", "W 2.84 6.44 9.00", "C 3.43 4.34 9.11", "W 3.39 0.71 9.51", "C 0.92 5.55 9.57", "W 0.86 1.92 9.95", "C -1.56 6.74 10.03", "W 4.67 3.11 10.40", "C 5.34 1.06 10.42", "C 2.79 2.18 10.96", "W 2.18 4.28 10.99", "C 0.21 3.53 11.13", "W -0.39 5.50 11.37", "W 3.41 6.70 11.70", "C 4.11 4.72 11.90", "C 1.45 5.82 12.34", "W -0.20 2.55 12.81", "W 2.41 1.47 13.00", "C 1.78 3.39 13.29", "C 4.36 2.17 13.76", "W 4.96 0.18 13.80", "W -1.87 5.90 14.06", "C 0.55 1.02 14.18", "W 0.64 4.71 14.50", "C -0.05 6.81 14.63", "W 3.13 3.48 14.99", "C 2.57 5.59 15.11", "C -1.31 4.41 15.53", "W -0.73 2.29 15.54", "W 1.80 1.08 15.97", "C 1.23 3.21 16.03", "W 1.27 6.83 16.47", "C 3.71 2.00 16.52", "W 3.81 5.62 16.90", "C -0.12 0.78 17.00", "W -0.05 4.42 17.36", "C -0.65 6.53 17.46", "W 2.47 3.21 17.84", "C 1.88 5.32 17.92", "W 4.99 2.00 18.32", "C 4.40 4.12 18.39", "W 1.14 0.79 18.79", "C 0.55 2.91 18.86", "W 0.62 6.54 19.26", "C 3.07 1.70 19.33", "W 3.14 5.33 19.72", "C 5.59 0.50 19.81", "W -0.71 4.12 20.19", "C -1.30 6.24 20.27", "W 1.81 2.92 20.67", "C 1.21 5.04 20.74", "W 4.33 1.71 21.13", "C 3.74 3.82 21.19", "W 0.48 0.51 21.58", "C -0.10 2.62 21.69", "W -0.06 6.24 22.10", "C 2.40 1.40 22.15", "W 2.46 5.03 22.54", "C 4.89 0.21 22.62", "W -1.34 3.84 22.98", "C -2.02 5.89 23.01", "C 0.53 4.77 23.55", "W 1.15 2.67 23.57", "C 3.12 3.42 23.72", "W 3.72 1.45 23.96", "W -0.09 0.25 24.28", "C -0.79 2.23 24.49", "C 1.88 1.13 24.92"]}, "notes_on_the_results": {"doubts": ["Few or none of the search's random starts led straight to this form, so a lower one may well exist.", "On the final mesh the cleaved cell has a force of 0.2 eV/Å left.", "In r²SCAN the cleaved cell is spin-polarised."]}, "run_times": ["search for the boundary's low forms, on the learned potential NEP89 (in LAMMPS) and the learned potential PET-MAD, 4 runs: 1,279 to 1,632 s each on 16 vCPUs (AMD EPYC).", "r²SCAN relaxation of the bulk, in our DFT code (2 atoms): 23 s on 16 vCPUs (AMD EPYC).", "r²SCAN relaxation of one form of the boundary, with single points of it and of the perfect crystal, in our DFT code, 3 runs (104 atoms): 499 to 2,585 s each on 16 vCPUs (Intel Xeon).", "r²SCAN relaxation of one form of the boundary, with single points of it and of the perfect crystal, in our DFT code (204 atoms): 1,440 s on 32 vCPUs (AMD EPYC).", "r²SCAN single points of the bicrystal and the perfect crystal, in our DFT code, 3 runs (104 atoms): 40 to 63 s each on one H100.", "search for the weakest cut, on the learned potential PET-MAD (104 atoms): 91 s on 16 vCPUs (Intel Xeon).", "r²SCAN relaxation and single point of the cleaved cell, in our DFT code, 3 runs (60 to 104 atoms): 79 to 98 s each on one H100.", "PBEsol relaxation of the bulk, in our DFT code (2 atoms): 26 s on 16 vCPUs (AMD EPYC).", "PBEsol single points of the bicrystal and the perfect crystal, in our DFT code (104 atoms): 25 s on one H100.", "PBEsol single point of the cleaved cell, in our DFT code (104 atoms): 27 s on one H100.", "RPBE relaxation of the bulk, in our DFT code (2 atoms): 22 s on 16 vCPUs (AMD EPYC).", "RPBE single points of the bicrystal and the perfect crystal, in our DFT code (104 atoms): 26 s on one H100.", "RPBE single point of the cleaved cell, in our DFT code (104 atoms): 35 s on one H100.", "search for the perfect crystal's weakest flat cut, on the learned potential PET-MAD (60 atoms): 37 s on 8 vCPUs (Intel Xeon)."]}